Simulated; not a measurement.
{"material": "Pnma LaYO₃(100) on Pa-3 PtP₂(110)", "family": "junctions of semiconductors and insulators", "design": {"substrate": "PtP2", "film": "LaYO3", "fit": 1}, "method": "One abrupt interface between two stoichiometric slabs in vacuum, at 0 K, with the film strained to the substrate. Indices are on the axes of each space group's standard setting. Each crystal was relaxed beforehand in r²SCAN+rVV10 in VASP. The learned potential PET-MAD ranked its faces and endings, and with D3 chose the arrangement, and but for magnetic metals and some other magnets set the film's thinning and inner displacements and each slab's far face, which DFT holds as they are. r²SCAN+rVV10 in our DFT code (PAW, 480 eV, dipole correction) relaxed up to 6 Å on each side of the interface, and the same atoms of each slab alone, for up to three pairs of endings. The values are those of the pair with the highest work of separation less the cost of its two cuts, which is the potential's less what the bare slabs gain in DFT. Band edges are those of the unstrained bulk crystals in HSE06, plus any spin–orbit shift from r²SCAN in VASP, lined up by the atoms' potentials in each slab's middle, and followed to the interface along any field there.", "check_against_measurements": {"summary": "The valence offsets were compared with published measurements on 103 pairs, whatever face was measured, and the conduction offsets on 40, many of them derived from measured gaps. They were 0.91 and 0.93 eV off (root mean square). Half of the valence offsets were within 0.38 eV, but 19 missed by over 1 eV, and the worst by 3.9 eV. Sorted afterwards, those with a face that is said to be made neutral by a partly filled plane, or with a warning of a field, did no better than predicting no change, and those with a gap of over 6 eV were about 1.2 eV off. The work and the dipole are unchecked. About a fifth of the library was added after this comparison: most of its magnets, ordered alloys and semimetals, every crystal of over 24 atoms, and those with Pr, Nd or a noble gas.", "properties": {"valence offset": {"bar": "missed, with a mean error in a change of 0.92 eV, against a bar of 0.35 and 1.76 for predicting no change", "least_change_taken_as_resolved": "0.95 eV"}, "conduction offset": {"bar": "missed, with a mean error in a change of 0.70 eV, against a bar of 0.35 and 1.42 for predicting no change", "least_change_taken_as_resolved": "0.95 eV"}}}, "warnings": ["Nothing tests how far the two crystals would react in time, or whether this interface could be grown. Other faces, endings or oxygen contents can give very different values."], "caution": "Some of these results are doubtful; see the notes after them.", "substrate": {"formula": "PtP2", "space_group": "Pa-3", "lattice_lengths_A": [5.713, 5.713, 5.713], "face": "(110)", "cells_in_the_ending": 1, "outer_planes_before_relaxing": "P, Pt₂P₂ at 0.9 Å, P₂ at 1.9 Å, Pt₂P₂ at 2.9 Å (the cut goes through a plane of P₂, and leaves it partly filled, with P)", "on_the_relaxed_bare_face": "each element's outermost atom lies at a depth of 0.0 Å for P and 1.0 Å for Pt", "hse06_gap_eV": 1.76, "r2scan_rvv10_gap_without_spin_orbit_coupling_eV": 1.41, "spin_orbit_coupling_included": true, "bare_ionisation_energy_eV": 5.85, "bare_electron_affinity_eV": 4.09}, "film": {"formula": "LaYO3", "space_group": "Pnma", "lattice_lengths_A": [6.075, 8.487, 5.868], "face": "(100)", "cells_in_the_ending": 1, "outer_planes_before_relaxing": "O₂, LaO at 0.8 Å, Y₂ at 1.2 Å, LaO at 1.5 Å", "on_the_relaxed_bare_face": "each element's outermost atom lies at a depth of 0.0 Å for O, 0.6 Å for La and 0.9 Å for Y", "note": "The lattice lengths are the unstrained crystal's, and the bare levels the strained film's.", "hse06_gap_eV": 6.36, "r2scan_rvv10_gap_without_spin_orbit_coupling_eV": 4.99, "spin_orbit_coupling_included": true, "bare_ionisation_energy_eV": 6.74, "bare_electron_affinity_eV": 0.38}, "fit": "1 cell of LaYO₃(100) on 1 of PtP₂(110), with [001] along [001], in 46.2 Å² and 126 atoms; the film is strained by −2.6% and −4.8% in the plane and +3.1% along its normal", "values": {"valence_offset_eV": -2.11, "conduction_offset_eV": 2.48, "work_of_separation_J_per_m2": 1.34, "shortest_distance_across_A": 2.16, "interface_dipole_eV": -1.22, "alignment": "straddling (type I), with the lower conduction edge in PtP₂ and the higher valence edge in PtP₂"}, "standard_errors": {}, "definitions": {"valence_offset_eV": "The film's valence edge less the substrate's.", "conduction_offset_eV": "The film's conduction edge less the substrate's.", "work_of_separation_J_per_m2": "The energy to part the interface into two relaxed slabs, with the film still strained.", "shortest_distance_across_A": "The shortest distance between an atom of the substrate and one of the film.", "interface_dipole_eV": "How far joining raises the film's levels against the substrate's, from where a common vacuum level puts them."}, "search": ["the learned potential PET-MAD, with D3's dispersion, relaxed 32 placings, and has a work of separation of 1.51 J/m² for this one", "PtP₂ ends, before relaxing and in one cell of its face, in P, Pt₂P₂ at 0.9 Å, P₂ at 1.9 Å, Pt₂P₂ at 2.9 Å (the cut goes through a plane of P₂, and leaves it partly filled, with P)", "LaYO₃ ends, before relaxing and in one cell of its face, in O₂, LaO at 0.8 Å, Y₂ at 1.2 Å, LaO at 1.5 Å"], "other_endings": [], "bonding": "shortest distance across 2.16 Å (O–Pt, the film's atom first); contacts within 1.17 times their covalent radii and 0.7 Å of both atoms' shortest: O–Pt 4.3 per nm² at 2.16–2.23 Å, Y–P 4.3 per nm² at 2.89–2.95 Å, La–P 4.3 per nm² at 3.03–3.41 Å", "structure": {"cell_A": [[5.713, 0.0, 0.0], [0.0, 8.079, 0.0], [0.0, 0.0, 53.76]], "symbols": "P Pt Pt P P P P Pt Pt P P P P Pt Pt P P P P Pt Pt P P P P Pt Pt P P P P Pt Pt P P P P Pt Pt P P P P Pt Pt P P P P Pt Pt P P P P Pt Pt P P P P Pt Pt P P P O O O La Y Y La O O O O O O La Y Y La O O O O O O La Y Y La O O O O O O La Y Y La O O O O O O La Y Y La O O O O O O La Y Y La O O O", "substrate_atoms": 66, "positions_from_the_learned_potential_A": [[3.56, 0.91, 6.58], [0.05, 3.97, 7.58], [5.61, 0.21, 7.55], [2.21, 4.77, 7.29], [3.59, 3.02, 7.52], [2.2, 0.08, 8.18], [5.08, 6.11, 8.36], [2.84, 2.01, 9.56], [2.87, 6.04, 9.31], [5.06, 1.16, 9.53], [0.66, 2.87, 9.46], [0.62, 6.07, 10.2], [3.48, 4.07, 10.55], [5.71, 8.06, 11.45], [5.71, 4.06, 11.42], [2.22, 0.84, 11.48], [3.48, 7.16, 11.41], [2.23, 4.04, 12.33], [5.08, 2.02, 12.57], [2.86, 6.06, 13.46], [2.86, 2.02, 13.46], [5.08, 5.17, 13.46], [0.63, 6.95, 13.46], [0.63, 2.02, 14.35], [3.48, 0.0, 14.59], [0.0, 4.04, 15.48], [0.0, 0.0, 15.48], [2.23, 4.93, 15.48], [3.48, 3.15, 15.48], [2.23, 0.0, 16.37], [5.08, 6.06, 16.61], [2.86, 2.02, 17.5], [2.86, 6.06, 17.5], [5.08, 1.13, 17.5], [0.63, 2.91, 17.5], [0.63, 6.06, 18.39], [3.48, 4.04, 18.63], [0.0, 0.0, 19.52], [0.0, 4.04, 19.52], [2.23, 0.89, 19.52], [3.48, 7.19, 19.52], [2.23, 4.04, 20.41], [5.08, 2.02, 20.65], [2.86, 6.06, 21.54], [2.86, 2.02, 21.54], [5.08, 5.17, 21.54], [0.63, 6.95, 21.54], [0.63, 2.02, 22.43], [3.48, 0.0, 22.67], [5.71, 4.06, 23.55], [0.0, 8.07, 23.57], [2.23, 4.95, 23.58], [3.5, 3.19, 23.51], [2.23, 8.06, 24.43], [5.1, 6.06, 24.77], [2.86, 2.03, 25.44], [2.83, 6.08, 25.66], [5.08, 1.13, 25.57], [0.63, 2.91, 25.5], [0.61, 6.03, 26.6], [3.57, 3.98, 26.72], [5.61, 0.11, 27.53], [0.11, 3.83, 27.52], [2.1, 1.03, 27.44], [3.44, 7.36, 27.68], [2.24, 3.19, 28.27], [2.77, 7.92, 47.18], [2.77, 3.61, 47.17], [5.67, 1.73, 46.8], [3.51, 5.77, 46.62], [0.8, 3.64, 46.23], [0.8, 7.9, 46.23], [3.55, 1.73, 46.08], [1.29, 5.76, 46.07], [4.68, 7.22, 45.08], [4.68, 4.31, 45.07], [1.69, 0.2, 44.32], [1.69, 3.25, 44.32], [4.33, 1.73, 43.64], [0.56, 5.77, 43.59], [3.55, 3.74, 43.2], [3.55, 7.79, 43.2], [0.76, 1.73, 42.76], [2.77, 5.77, 42.8], [5.33, 7.25, 41.98], [5.34, 4.28, 41.98], [2.48, 0.25, 41.25], [2.48, 3.21, 41.25], [5.61, 1.73, 40.45], [3.63, 5.77, 40.42], [0.68, 3.75, 40.05], [0.68, 7.79, 40.05], [3.45, 1.73, 39.68], [1.46, 5.77, 39.64], [4.59, 7.25, 38.85], [4.59, 4.28, 38.85], [1.74, 0.25, 38.12], [1.73, 3.21, 38.12], [4.31, 1.73, 37.32], [0.59, 5.77, 37.29], [3.54, 3.75, 36.92], [3.53, 7.79, 36.92], [0.77, 1.73, 36.54], [2.76, 5.77, 36.51], [5.33, 7.25, 35.71], [5.34, 4.28, 35.72], [2.48, 0.25, 34.99], [2.48, 3.21, 34.98], [5.62, 1.72, 34.19], [3.62, 5.78, 34.14], [0.68, 3.75, 33.81], [0.69, 7.79, 33.77], [3.42, 1.72, 33.39], [1.44, 5.77, 33.4], [4.61, 7.27, 32.52], [4.56, 4.24, 32.65], [1.83, 0.27, 31.88], [1.76, 3.2, 31.92], [4.19, 1.73, 31.02], [0.62, 5.8, 31.02], [3.56, 3.83, 30.74], [3.59, 7.73, 30.58], [0.66, 1.76, 30.41], [2.75, 5.77, 30.53], [5.71, 7.64, 29.68], [5.45, 4.06, 29.65]], "relaxed_positions_A": [[3.56, 0.91, 6.58], [0.05, 3.97, 7.58], [5.61, 0.21, 7.55], [2.21, 4.77, 7.29], [3.59, 3.02, 7.52], [2.2, 0.08, 8.18], [5.08, 6.11, 8.36], [2.84, 2.01, 9.56], [2.87, 6.04, 9.31], [5.06, 1.16, 9.53], [0.66, 2.87, 9.46], [0.62, 6.07, 10.2], [3.48, 4.07, 10.55], [5.71, 8.06, 11.45], [5.71, 4.06, 11.42], [2.22, 0.84, 11.48], [3.48, 7.16, 11.41], [2.23, 4.04, 12.33], [5.08, 2.02, 12.57], [2.86, 6.06, 13.46], [2.86, 2.02, 13.46], [5.08, 5.17, 13.46], [0.63, 6.95, 13.46], [0.63, 2.02, 14.35], [3.48, 0.0, 14.59], [0.0, 4.04, 15.48], [0.0, 0.0, 15.48], [2.23, 4.93, 15.48], [3.48, 3.15, 15.48], [2.23, 0.0, 16.37], [5.08, 6.06, 16.61], [2.86, 2.02, 17.5], [2.86, 6.06, 17.5], [5.08, 1.13, 17.5], [0.63, 2.91, 17.5], [0.63, 6.06, 18.39], [3.48, 4.04, 18.63], [0.0, 0.0, 19.52], [0.0, 4.04, 19.52], [2.23, 0.89, 19.52], [3.48, 7.19, 19.52], [2.23, 4.04, 20.41], [5.08, 2.02, 20.65], [2.86, 6.06, 21.54], [2.86, 2.02, 21.54], [5.08, 5.17, 21.54], [0.63, 6.95, 21.54], [0.63, 2.02, 22.43], [3.48, 0.0, 22.67], [5.71, 4.06, 23.56], [0.0, 8.06, 23.57], [2.23, 4.96, 23.59], [3.49, 3.18, 23.52], [2.22, 8.05, 24.44], [5.09, 6.06, 24.79], [2.86, 2.02, 25.46], [2.83, 6.09, 25.67], [5.07, 1.13, 25.58], [0.63, 2.9, 25.52], [0.63, 6.02, 26.64], [3.56, 3.98, 26.75], [5.61, 0.14, 27.56], [0.11, 3.8, 27.55], [2.12, 1.02, 27.47], [3.44, 7.35, 27.72], [2.26, 3.18, 28.3], [2.78, 7.92, 47.23], [2.78, 3.6, 47.23], [5.69, 1.72, 46.86], [3.53, 5.76, 46.67], [0.81, 3.63, 46.29], [0.81, 7.89, 46.29], [3.57, 1.72, 46.14], [1.3, 5.76, 46.12], [4.7, 7.22, 45.13], [4.7, 4.31, 45.13], [1.7, 0.2, 44.38], [1.71, 3.24, 44.38], [4.35, 1.72, 43.7], [0.58, 5.76, 43.64], [3.57, 3.74, 43.25], [3.57, 7.79, 43.26], [0.78, 1.72, 42.82], [2.79, 5.76, 42.86], [5.35, 7.24, 42.03], [5.35, 4.28, 42.04], [2.49, 0.24, 41.31], [2.5, 3.21, 41.3], [5.63, 1.72, 40.51], [3.64, 5.76, 40.48], [0.7, 3.74, 40.1], [0.7, 7.78, 40.11], [3.46, 1.72, 39.73], [1.47, 5.76, 39.7], [4.61, 7.25, 38.9], [4.61, 4.28, 38.9], [1.75, 0.24, 38.18], [1.75, 3.21, 38.17], [4.33, 1.72, 37.38], [0.61, 5.76, 37.35], [3.55, 3.74, 36.97], [3.55, 7.78, 36.97], [0.78, 1.72, 36.6], [2.77, 5.76, 36.57], [5.35, 7.24, 35.77], [5.35, 4.28, 35.77], [2.49, 0.24, 35.05], [2.5, 3.21, 35.04], [5.64, 1.72, 34.2], [3.63, 5.78, 34.2], [0.7, 3.75, 33.87], [0.7, 7.79, 33.83], [3.44, 1.72, 33.43], [1.46, 5.77, 33.45], [4.64, 7.27, 32.57], [4.6, 4.23, 32.69], [1.85, 0.25, 31.93], [1.78, 3.21, 31.97], [4.19, 1.73, 31.05], [0.64, 5.8, 31.06], [3.58, 3.83, 30.79], [3.61, 7.72, 30.64], [0.68, 1.76, 30.47], [2.77, 5.77, 30.55], [5.71, 7.65, 29.71], [5.46, 4.05, 29.67]], "largest_force_eV_per_A": 0.03}, "notes_on_the_results": {"warnings": ["Alone, the slab of PtP₂ has states deep in its gap, as a face that isn't fully reconstructed does. Its bare levels, the dipole and the work may therefore be far from a real surface's, and so may the line-up where the crystals hardly bond."]}, "run_times": ["structure search with the learned potential PET-MAD and D3 (126 atoms): 258 s on 16 vCPUs (AMD EPYC).", "r²SCAN+rVV10 potentials and edges of a bulk crystal in our DFT code, 2 runs (12 to 20 atoms): 4 to 8 s each on 16 vCPUs (AMD EPYC).", "HSE06 band edges of a bulk crystal in our DFT code (12 atoms): 7 s on 16 vCPUs (AMD EPYC).", "HSE06 band edges of a bulk crystal in our DFT code (20 atoms): 29 s on 60 vCPUs (AMD EPYC).", "r²SCAN+rVV10 relaxation of a slab in our DFT code, 3 runs (60 to 126 atoms): 80 to 440 s each on 16 vCPUs (AMD EPYC, Intel Xeon).", "r²SCAN+rVV10 single point of a slab in our DFT code, 3 runs (60 to 126 atoms): 27 to 211 s each on 16 vCPUs (AMD EPYC, Intel Xeon)."]}